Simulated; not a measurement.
{"formula": "Sr6Ta2O11", "space_group": "P1", "property": "surface energy and band edges", "of": {"face": "(0 0 1)", "terminations": ["Sr, with 2 O at 1.45 Å, O at 1.64 Å, Sr at 1.87 Å, Ta at 2.66 Å, Sr at 3.49 Å and O at 3.75 Å beneath it as cut", "SrO, with O at 0.98 Å, TaO at 1.52 Å, O at 2.06 Å, SrO at 3.04 Å, Sr at 3.61 Å, 2 O at 5.05 Å, O at 5.27 Å, Sr at 5.48 Å, Ta at 6.28 Å, Sr at 7.11 Å and 3 O at 7.44 Å beneath it as cut"]}, "method": {"name": "r²SCAN on a slab", "program": "dft"}, "notes": ["The cut breaks 22.7 Sr–O (2.45 to 2.73 Å) bonds per nm², for the two new faces together.", "The slab's two sides differ, so its energy and stress are their means, and any pair of numbers is in the order of the terminations.", "The slab is bare and stoichiometric. A learned potential (PET-OMat) chose its cut.", "The values leave out spin–orbit coupling.", "The remaining notes are on the crystal's structure and ground state.", "In a wide-gap oxide of Ti, V, Nb, Ta, Mo or W, the gap in r²SCAN is typically 0 to 15% below the measured edge of absorption, by our tests."], "caution": "Some of these results are doubtful; see the notes after them.", "values": {"mean_surface_energy_J_per_m2": null, "ionisation_energy_eV": null, "electron_affinity_eV": null}, "structure": {"cell": {"a": 5.954, "b": 5.966, "c": 19.298, "alpha": 81.73, "beta": 82.44, "gamma": 60.07}, "sites": [["Sr", "1a", 0, 0, 0], ["Sr", "1a", 0.0256, 0.0806, 0.8167], ["Sr", "1a", 0.1771, 0.2619, 0.4031], ["Sr", "1a", 0.227, 0.3584, 0.2198], ["Sr", "1a", 0.3083, 0.3153, 0.031], ["Sr", "1a", 0.3883, 0.4431, 0.6894], ["Sr", "1a", 0.4731, 0.588, 0.5004], ["Sr", "1a", 0.5251, 0.634, 0.318], ["Sr", "1a", 0.6629, 0.7177, 0.9021], ["Sr", "1a", 0.6915, 0.7953, 0.7196], ["Sr", "1a", 0.8275, 0.8898, 0.53], ["Sr", "1a", 0.8763, 0.0434, 0.1891], ["Ta", "1a", 0.0281, 0.2448, 0.6099], ["Ta", "1a", 0.3413, 0.3997, 0.8602], ["Ta", "1a", 0.6735, 0.6795, 0.1099], ["Ta", "1a", 0.8482, 0.9567, 0.3596], ["O", "1a", 0.004, 0.6796, 0.1099], ["O", "1a", 0.0535, 0.5185, 0.796], ["O", "1a", 0.0815, 0.0699, 0.2971], ["O", "1a", 0.0965, 0.6712, 0.9241], ["O", "1a", 0.1481, 0.7036, 0.4169], ["O", "1a", 0.1602, 0.061, 0.5296], ["O", "1a", 0.1858, 0.4721, 0.5815], ["O", "1a", 0.2167, 0.1076, 0.6906], ["O", "1a", 0.2324, 0.1551, 0.9129], ["O", "1a", 0.4445, 0.6447, 0.8031], ["O", "1a", 0.4839, 0.8052, 0.0295], ["O", "1a", 0.5164, 0.0378, 0.1381], ["O", "1a", 0.5402, 0.5542, 0.1903], ["O", "1a", 0.5434, 0.2004, 0.3057], ["O", "1a", 0.5893, 0.1205, 0.7991], ["O", "1a", 0.6265, 0.2902, 0.925], ["O", "1a", 0.6256, 0.8415, 0.4226], ["O", "1a", 0.6985, 0.5753, 0.6103], ["O", "1a", 0.7523, 0.239, 0.4221], ["O", "1a", 0.8009, 0.0872, 0.6374], ["O", "1a", 0.8986, 0.3212, 0.0817], ["O", "1a", 0.9287, 0.6892, 0.2947]], "relaxed_in": "r²SCAN", "starting_structure": "a guess, made by putting other elements into another crystal's structure, and relaxing or resizing it with learned potentials", "slab": {"atoms": 76, "thickness_A": 38.1, "surface_cell": {"a": 5.95, "b": 5.97, "gamma": 60.1}}}, "ground_state": {"method": "r²SCAN", "program": "dft", "energy_above_hull_meV_per_atom": 0, "magnetic_order": "none"}, "notes_on_the_results": {"notes": ["As cut, the slab has an electric field inside, from a polar cut or from charge that passes between its sides, and it wasn't relaxed. Another termination of this face needn't have one. Such a field tilts a slab's levels, and makes its energy depend on its thickness. So its figures are unreliable, and none is given as a value."], "on_the_method": {"known_error": "None applies, since it gives no value."}}, "run_times": {"this_property": ["The learned potential PET-OMat, first guess at the structure, which DFT may not use (38 atoms): 19 s on 4 vCPUs (AMD EPYC).", "The learned potential PET-OMat, screening and relaxations of candidate slabs, 7 runs: from 2.2 min (at most 128 atoms, 1 face) to 11 min (at most 128 atoms, 16 faces) on 16 vCPUs, summing to 37 min.", "r²SCAN single point, 32 runs: from 14 s (38 atoms, 40 k-points) to 8.6 min (38 atoms, 480 k-points) on 16 vCPUs, summing to 1.8 h.", "r²SCAN single point, 2 runs (190 atoms, 30 k-points, cell with vacuum): 12 to 14 min each on 32 vCPUs (Intel Xeon).", "r²SCAN single point with band energies, 2 runs (38 atoms, 16 k-points, bands at 1 k-point): 7 to 19 s each on 16 vCPUs.", "HSE06 single point with band energies (38 atoms, 16 k-points, bands at 3 k-points): 2.5 min on 32 vCPUs (Intel Xeon).", "Together these used 54 vCPU-hours.", "These runs were for 11 cuts of its faces together."]}}